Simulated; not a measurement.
{"series": "Reactions of Si(OCH3)4 in the gas: abstraction at C–H", "what_changes": "the other molecule", "about": "These values are gathered from the members' own records, and the series may have further members that aren't given here. A pair of members is compared in the methods that have both. The methods disagree on it if two put it in opposite orders, each by more than any stated margin, and it's otherwise too close to tell if one is within that margin. Signs are counted likewise. A percentage is null where the mean size is within the margin. Agreement between methods doesn't show that they're right.", "quantities": [{"quantity": "the reaction's enthalpy at 298 K, in kJ/mol", "methods_and_checks": ["Single points in def2-TZVPD in PySCF, on ωB97X-D3(BJ) structures (or in a few cases ωB97X-V's) that the learned potential OrbMol-v2 proposed, with harmonic thermal terms. Each is one reaction of free molecules in the gas, which was listed by rule, and the pair may react faster in another way. Against measurements on small molecules, ωB97M-V missed three of our five marks. Its reaction enthalpies are off by 7 kJ/mol on average (8%) in 27 cases with no transition metal, which passed, and by 20 (24%) in 14 with one, which missed. Its 16 rates of abstraction are off threefold on average, which passed. Its 12 other rates are off twentyfold, and their changes between like cases by 106%, which missed. The worst are its only two of transition metals: Ti(NMe2)4 with NH3 is ten million times too slow, for no known reason, and Fe(CO)4 with H2, which changes spin, 20,000 times too fast. Its 20 activation energies are off by 7 kJ/mol (42%), which missed. In that order CCSD(T), which lacks that Ti case, is off by 6%, 16%, elevenfold, eightfold and 21%. Four more cases have no calculated rate. Nearly all the rates are of silanes and germanes, and none is of Mo, W, Ru, Rh or Ir, nor of an exchange between centres, a silylation, an addition to an oxo or a transfer of O."], "members": [{"member": "Si(OCH3)4 + Br → Si(OCH2)(OCH3)3 + HBr", "ωB97M-V": 45.9, "PW6B95-D3(BJ)": 38.7, "PBE0-D3(BJ)": 32.8, "r²SCAN-D4": 20.7}, {"member": "Si(OCH3)4 + CH3 → Si(OCH2)(OCH3)3 + CH4", "ωB97M-V": -34.6, "PW6B95-D3(BJ)": -38.9, "PBE0-D3(BJ)": -36.0, "r²SCAN-D4": -34.2}, {"member": "Si(OCH3)4 + Cl → Si(OCH2)(OCH3)3 + HCl", "ωB97M-V": -27.1, "PW6B95-D3(BJ)": -28.4, "PBE0-D3(BJ)": -32.5, "r²SCAN-D4": -42.4}, {"member": "Si(OCH3)4 + F → Si(OCH2)(OCH3)3 + HF", "ωB97M-V": -156.5, "PW6B95-D3(BJ)": -158.1, "PBE0-D3(BJ)": -158.5, "r²SCAN-D4": -169.6}, {"member": "Si(OCH3)4 + H → Si(OCH2)(OCH3)3 + H2", "ωB97M-V": -27.0, "PW6B95-D3(BJ)": -30.7, "PBE0-D3(BJ)": -24.9, "r²SCAN-D4": -43.0}, {"member": "Si(OCH3)4 + NH2 → Si(OCH2)(OCH3)3 + NH3", "ωB97M-V": -43.0, "PW6B95-D3(BJ)": -43.9, "PBE0-D3(BJ)": -44.5, "r²SCAN-D4": -44.4}, {"member": "Si(OCH3)4 + O → Si(OCH2)(OCH3)3 + OH (O as a triplet)", "ωB97M-V": -25.6, "PW6B95-D3(BJ)": -25.7, "PBE0-D3(BJ)": -32.4, "r²SCAN-D4": -49.2}, {"member": "Si(OCH3)4 + OH → Si(OCH2)(OCH3)3 + H2O", "note": "Its own record has doubts.", "ωB97M-V": -85.5, "PW6B95-D3(BJ)": -86.1, "PBE0-D3(BJ)": -87.7, "r²SCAN-D4": -92.6}], "agreement": {"margin": 4.0, "all methods": {"on_each_member's_sign": {"agree": 8, "disagree": 0}, "on_each_pair's_order": {"agree": 19, "disagree": 5, "too_close_to_tell": 4}}, "PW6B95-D3(BJ) against ωB97M-V": {"on_each_member's_sign": {"agree": 8, "disagree": 0}, "on_each_pair's_order": {"agree": 25, "disagree": 0, "too_close_to_tell": 3}, "mean_difference": -2.46, "mean_absolute_difference_as_percent_of_the_mean_size": 4.4, "mean_absolute_difference_in_changes_between_members_as_percent_of_their_mean_size": 4.3}, "PBE0-D3(BJ) against ωB97M-V": {"on_each_member's_sign": {"agree": 8, "disagree": 0}, "on_each_pair's_order": {"agree": 23, "disagree": 0, "too_close_to_tell": 5}, "mean_difference": -3.79, "mean_absolute_difference_as_percent_of_the_mean_size": 7.7, "mean_absolute_difference_in_changes_between_members_as_percent_of_their_mean_size": 8.2}, "r²SCAN-D4 against ωB97M-V": {"on_each_member's_sign": {"agree": 8, "disagree": 0}, "on_each_pair's_order": {"agree": 19, "disagree": 4, "too_close_to_tell": 5}, "mean_difference": -12.7, "mean_absolute_difference_as_percent_of_the_mean_size": 22.9, "mean_absolute_difference_in_changes_between_members_as_percent_of_their_mean_size": 18.0}}}, {"quantity": "the enthalpy of the fastest path's highest saddle over the free reactants at 298 K, in kJ/mol", "methods_and_checks": ["Single points in def2-TZVPD in PySCF, on ωB97X-D3(BJ) structures (or in a few cases ωB97X-V's) that the learned potential OrbMol-v2 proposed, with harmonic thermal terms. Each is one reaction of free molecules in the gas, which was listed by rule, and the pair may react faster in another way. Against measurements on small molecules, ωB97M-V missed three of our five marks. Its reaction enthalpies are off by 7 kJ/mol on average (8%) in 27 cases with no transition metal, which passed, and by 20 (24%) in 14 with one, which missed. Its 16 rates of abstraction are off threefold on average, which passed. Its 12 other rates are off twentyfold, and their changes between like cases by 106%, which missed. The worst are its only two of transition metals: Ti(NMe2)4 with NH3 is ten million times too slow, for no known reason, and Fe(CO)4 with H2, which changes spin, 20,000 times too fast. Its 20 activation energies are off by 7 kJ/mol (42%), which missed. In that order CCSD(T), which lacks that Ti case, is off by 6%, 16%, elevenfold, eightfold and 21%. Four more cases have no calculated rate. Nearly all the rates are of silanes and germanes, and none is of Mo, W, Ru, Rh or Ir, nor of an exchange between centres, a silylation, an addition to an oxo or a transfer of O."], "members": [{"member": "Si(OCH3)4 + CH3 → Si(OCH2)(OCH3)3 + CH4", "ωB97M-V": 43.5, "PW6B95-D3(BJ)": 32.6, "PBE0-D3(BJ)": 27.8, "r²SCAN-D4": 27.7}, {"member": "Si(OCH3)4 + H → Si(OCH2)(OCH3)3 + H2", "ωB97M-V": 27.0, "PW6B95-D3(BJ)": 17.4, "PBE0-D3(BJ)": 13.3, "r²SCAN-D4": -2.9}, {"member": "Si(OCH3)4 + NH2 → Si(OCH2)(OCH3)3 + NH3", "ωB97M-V": 23.0, "PW6B95-D3(BJ)": 14.0, "PBE0-D3(BJ)": 6.5, "r²SCAN-D4": -0.5}, {"member": "Si(OCH3)4 + O → Si(OCH2)(OCH3)3 + OH (O as a triplet)", "ωB97M-V": 3.4, "PW6B95-D3(BJ)": -8.9, "PBE0-D3(BJ)": -16.4, "r²SCAN-D4": -38.0}, {"member": "Si(OCH3)4 + OH → Si(OCH2)(OCH3)3 + H2O", "note": "Its own record has doubts.", "ωB97M-V": -15.4, "PW6B95-D3(BJ)": -24.9, "PBE0-D3(BJ)": -30.8, "r²SCAN-D4": -43.3}], "agreement": {"margin": 4.0, "all methods": {"on_each_member's_sign": {"agree": 2, "disagree": 0, "too_close_to_tell": 3}, "on_each_pair's_order": {"agree": 9, "disagree": 0, "too_close_to_tell": 1}}, "PW6B95-D3(BJ) against ωB97M-V": {"on_each_member's_sign": {"agree": 4, "disagree": 0, "too_close_to_tell": 1}, "on_each_pair's_order": {"agree": 9, "disagree": 0, "too_close_to_tell": 1}, "mean_difference": -10.3, "mean_absolute_difference_as_percent_of_the_mean_size": 45.7, "mean_absolute_difference_in_changes_between_members_as_percent_of_their_mean_size": 5.7}, "PBE0-D3(BJ) against ωB97M-V": {"on_each_member's_sign": {"agree": 4, "disagree": 0, "too_close_to_tell": 1}, "on_each_pair's_order": {"agree": 9, "disagree": 0, "too_close_to_tell": 1}, "mean_difference": -16.2, "mean_absolute_difference_as_percent_of_the_mean_size": 72.2, "mean_absolute_difference_in_changes_between_members_as_percent_of_their_mean_size": 9.4}, "r²SCAN-D4 against ωB97M-V": {"on_each_member's_sign": {"agree": 2, "disagree": 0, "too_close_to_tell": 3}, "on_each_pair's_order": {"agree": 9, "disagree": 0, "too_close_to_tell": 1}, "mean_difference": -27.7, "mean_absolute_difference_as_percent_of_the_mean_size": 123.3, "mean_absolute_difference_in_changes_between_members_as_percent_of_their_mean_size": 40.7}}}]}